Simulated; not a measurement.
{"material": "amorphous Al₆₈Si₂₆Ti₆ oxide", "family": "silicate, aluminate and oxynitride glasses", "design": {"Al": 68, "Mg": 0, "Sr": 0, "La": 0, "Y": 0, "Sc": 0, "Ta": 0, "Ti": 6, "nitrogen": 0}, "nominal_atomic_percent": {"Al": 25.56, "Si": 9.77, "Ti": 2.26, "O": 62.41}, "method": "One small cell of this glass, which a learned potential quenched from the melt. r²SCAN in the DFT code relaxed the atoms without spin, in a cell whose volume the potential had set, and HSE06 was run on the result. A gap lies between a cell's highest filled and lowest empty levels at Γ, so tail and defect states count. The formation energy is from the elements' crystals and O₂ and N₂ molecules, with no correction. The quench is many orders of magnitude faster than any real melt's, and the glass has no hydrogen or pores, so a deposited film may be denser or lighter. This composition may crystallise or unmix when it is really melted.", "check_against_measurements": "None of these values has been checked against measurements.", "atoms_in_the_cell": {"Al": 20, "O": 48, "Si": 7, "Ti": 2}, "shows_crystalline_order": false, "formation_energy_ev_per_atom": -3.072, "r2scan_gap_ev": 3.084, "hse06_gap_ev": 4.464, "relaxation": {"converged": true, "steps": 5, "energy_change_ev": -0.081, "largest_force_left_ev_per_angstrom": 0.052}, "structure_from_the_learned_potential": {"cubic_cell_side_angstrom": 9.853, "positions_angstrom": {"Al": [[9.277, 9.5, 7.424], [8.093, 0.893, 0.565], [1.727, 0.499, 5.241], [5.836, 3.627, 5.294], [8.518, 5.126, 6.402], [3.366, 2.02, 7.851], [4.706, 9.453, 2.818], [3.257, 2.072, 1.132], [4.598, 0.644, 5.481], [8.339, 3.529, 8.547], [9.291, 7.827, 4.812], [4.75, 3.888, 2.689], [3.105, 5.28, 7.138], [5.164, 3.855, 9.194], [5.181, 9.707, 0.11], [6.33, 1.342, 7.852], [8.98, 1.878, 6.059], [2.17, 8.353, 3.284], [7.62, 8.042, 1.849], [0.841, 2.758, 0.087]], "O": [[0.411, 7.008, 0.285], [2.071, 6.111, 8.222], [2.31, 6.583, 4.112], [1.537, 8.852, 1.693], [6.022, 8.802, 1.771], [3.316, 9.701, 4.176], [2.058, 4.636, 5.919], [1.177, 1.876, 4.313], [6.801, 0.341, 9.385], [5.572, 2.083, 6.195], [9.037, 2.245, 9.63], [8.078, 5.33, 8.261], [5.724, 7.378, 4.816], [3.056, 1.186, 6.327], [4.464, 4.57, 4.59], [7.444, 1.508, 2.021], [3.843, 7.808, 2.671], [5.035, 5.636, 2.436], [8.839, 9.225, 1.163], [6.636, 3.038, 8.617], [8.824, 8.157, 6.445], [5.176, 9.213, 6.544], [2.771, 5.875, 0.823], [9.105, 3.465, 6.91], [7.469, 7.032, 0.397], [7.975, 0.96, 7.244], [1.089, 4.361, 3.459], [3.918, 3.809, 7.877], [5.568, 5.55, 9.468], [0.32, 9.367, 8.949], [6.104, 3.095, 3.549], [4.137, 0.59, 1.417], [0.625, 4.445, 9.678], [8.096, 1.834, 4.582], [4.431, 8.116, 9.648], [3.307, 2.854, 2.939], [6.436, 7.207, 7.625], [4.572, 3.32, 0.915], [4.133, 6.562, 6.44], [9.713, 5.962, 5.253], [1.368, 2.321, 1.691], [0.433, 0.748, 6.451], [5.729, 0.598, 3.951], [8.36, 7.694, 3.368], [0.947, 8.8, 4.516], [2.357, 2.11, 9.326], [6.996, 4.771, 5.749], [4.677, 1.14, 8.627]], "Si": [[6.945, 1.667, 3.505], [1.335, 5.376, 4.715], [6.922, 6.365, 8.919], [5.411, 7.625, 6.441], [1.451, 5.855, 9.665], [0.419, 8.616, 0.542], [1.682, 2.874, 3.208]], "Ti": [[4.333, 6.802, 0.984], [4.373, 6.36, 4.14]]}}, "structure_relaxed_by_dft": {"cubic_cell_side_angstrom": 9.853, "positions_angstrom": {"Al": [[9.29, 9.5, 7.425], [8.09, 0.885, 0.578], [1.732, 0.488, 5.234], [5.848, 3.638, 5.311], [8.531, 5.136, 6.4], [3.364, 2.003, 7.846], [4.731, 9.451, 2.829], [3.258, 2.073, 1.137], [4.611, 0.641, 5.475], [8.347, 3.537, 8.552], [9.294, 7.836, 4.804], [4.754, 3.887, 2.708], [3.088, 5.275, 7.14], [5.163, 3.834, 9.188], [5.204, 9.712, 0.15], [6.342, 1.339, 7.86], [8.991, 1.88, 6.07], [2.181, 8.349, 3.275], [7.627, 8.038, 1.857], [0.838, 2.754, 0.099]], "O": [[0.376, 7.014, 0.267], [1.991, 6.098, 8.178], [2.305, 6.581, 4.107], [1.54, 8.838, 1.68], [6.06, 8.853, 1.776], [3.341, 9.685, 4.174], [2.068, 4.611, 5.899], [1.178, 1.868, 4.307], [6.81, 0.339, 9.383], [5.575, 2.087, 6.202], [9.037, 2.242, 9.635], [8.076, 5.337, 8.263], [5.693, 7.366, 4.821], [3.066, 1.187, 6.308], [4.482, 4.583, 4.585], [7.45, 1.533, 2.025], [3.858, 7.811, 2.646], [5.008, 5.632, 2.433], [8.849, 9.219, 1.17], [6.646, 3.039, 8.62], [8.834, 8.167, 6.434], [5.178, 9.206, 6.543], [2.729, 5.879, 0.775], [9.112, 3.475, 6.917], [7.431, 7.043, 0.389], [7.985, 0.959, 7.244], [1.093, 4.356, 3.458], [3.907, 3.8, 7.882], [5.546, 5.543, 9.434], [0.338, 9.372, 8.949], [6.117, 3.104, 3.568], [4.142, 0.595, 1.434], [0.598, 4.438, 9.68], [8.111, 1.842, 4.596], [4.418, 8.127, 9.692], [3.319, 2.836, 2.957], [6.433, 7.218, 7.623], [4.567, 3.324, 0.917], [4.114, 6.56, 6.456], [9.73, 5.964, 5.252], [1.393, 2.327, 1.696], [0.447, 0.754, 6.456], [5.751, 0.602, 3.959], [8.363, 7.662, 3.366], [0.956, 8.806, 4.505], [2.346, 2.106, 9.317], [6.997, 4.784, 5.782], [4.686, 1.155, 8.639]], "Si": [[6.959, 1.682, 3.514], [1.342, 5.371, 4.713], [6.906, 6.362, 8.916], [5.382, 7.615, 6.451], [1.394, 5.862, 9.629], [0.423, 8.622, 0.537], [1.693, 2.872, 3.222]], "Ti": [[4.288, 6.772, 0.949], [4.366, 6.361, 4.121]]}}, "run_times": ["a learned potential's quench at 7 K/ps in LAMMPS, 4 melts to a run, 4 runs (399 atoms): 2,547 to 2,585 s each on 4 vCPUs (AMD EPYC).", "a learned potential's quench of 6 small cells in LAMMPS (80 atoms): 162 s on 4 vCPUs (AMD EPYC).", "r²SCAN relaxation, 6 runs (77 to 80 atoms): 14 to 54 s each on 16 vCPUs (AMD EPYC, Intel Xeon).", "r²SCAN single point, 6 runs (77 to 80 atoms): 4 to 8 s each on 16 vCPUs (AMD EPYC, Intel Xeon).", "HSE06 single point, 6 runs (77 to 80 atoms): 11 to 18 s each on 16 vCPUs (AMD EPYC)."]}